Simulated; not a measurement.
{"material": "P-3m1 Ta₂C(01-11) on R-3m KLuS₂(10-14)", "family": "metals on semiconductors and insulators", "design": {"substrate": "KLuS2", "film": "Ta2C", "fit": 1}, "method": "One abrupt interface between two stoichiometric slabs in vacuum, at 0 K, with the film strained to the substrate. Indices are on the axes of each space group's standard setting. Each crystal was relaxed beforehand in r²SCAN+rVV10 in VASP. The learned potential PET-MAD ranked its faces and endings, and with D3 chose the arrangement, and but for magnetic metals and some other magnets set the film's thinning and inner displacements and each slab's far face, which DFT holds as they are. r²SCAN+rVV10 in our DFT code (PAW, 480 eV, dipole correction) relaxed up to 6 Å on each side of the interface, and the same atoms of each slab alone, for up to three pairs of endings. The values are those of the pair with the highest work of separation less the cost of its two cuts, which is the potential's less what the bare slabs gain in DFT. Band edges are those of the unstrained bulk crystals in HSE06, plus any spin–orbit shift from r²SCAN in VASP, lined up by the atoms' potentials in each slab's middle, and followed to the interface along any field there.", "check_against_measurements": {"summary": "The barriers were compared with published measurements on 249 pairs, whatever face was measured and with a pair's two barriers related by its measured gap, and were 0.45 eV off for electrons and 0.53 for holes (root mean square), with the largest misses on wide gaps. Their differences between two substrates under one metal beat predicting none, though for electrons only narrowly without the gaps of over 5 eV, but those between two metals on one substrate didn't: they were 0.44 eV off against 0.38, though 70% of those measured at 0.2 eV or more had the right sign. The works were compared with those of 62 pairs, mostly from liquid drops on ceramics or glass and then raised by 28% (the median by which the solid metals' calculated surface energies exceed their liquids' measured surface tensions), and were 0.76 J/m² too high on average, most of all on nitrides, SiC and diamond, and their differences were worse than predicting none (1.04 against 0.54 J/m²). The dipole is unchecked. Where two metals' barriers were calculated to differ by 0.65 eV or more, the measured difference was typically a third of that, so a ranking of metals is the calculation's, and may not hold in real contacts. The 25 electron barriers that were calculated at 0.6 eV or less, with 1.5 eV or more for holes, were 0.5 eV too low on average. About a fifth of the library was added after this comparison: most of its magnets, ordered alloys and semimetals, every crystal of over 24 atoms, and those with Pr, Nd or a noble gas. Eleven electron barriers with those metals, seven of them Cr's, were then 0.77 eV off, or 0.43 without Cr on BN, which was 2.2 eV too low. Three more were stopped unfinished.", "properties": {"electron barrier": {"bar": "missed, with an error in a change of substrate of 0.63 eV, against a bar of 0.40 and 1.31 for predicting no change", "least_change_taken_as_resolved": "0.65 eV"}, "hole barrier": {"bar": "missed, with an error in a change of substrate of 0.80 eV, against a bar of 0.40 and 1.71 for predicting no change", "least_change_taken_as_resolved": "0.8 eV"}}, "failed": {"a barrier's change between two metals on one substrate": "an error of 0.44 eV, against a bar of 0.40 and 0.38 for predicting no change", "work of separation": "an error in a change of 1.04 J/m², against a bar of 0.45 and 0.54 for predicting no change"}}, "known_limit": "Against measurements of liquid metals on crystals with a gap, this method's works of separation did worse than predicting no change. They are those of ideal, clean faces, and can be many times the measured ones, above all on diamond, SiC and nitrides. Where our DFT code holds a lanthanide's 4f shell in the core, it uses pslibrary's PAW files with an added f projector. That projector was set by agreement with VASP, so a repeat in VASP isn't wholly independent.", "warnings": ["The 4f electrons of Lu are held in the core, as for a trivalent atom, by pslibrary's PAW files with an added f projector that was set by agreement with VASP.", "Nothing tests how far the two crystals would react in time, or whether this interface could be grown. Other faces, endings or oxygen contents can give very different values."], "substrate": {"formula": "KLuS2", "space_group": "R-3m", "lattice_lengths_A": [3.928, 3.928, 21.756], "face": "(10-14)", "cells_in_the_ending": 1, "outer_planes_before_relaxing": "KLuS, S at 0.4 Å, KLuS at 3.0 Å", "on_the_relaxed_bare_face": "each element's outermost atom lies at a depth of 0.0 Å for K, 0.0 Å for S and 0.5 Å for Lu", "hse06_gap_eV": 3.28, "r2scan_rvv10_gap_without_spin_orbit_coupling_eV": 2.74, "spin_orbit_coupling_included": true, "bare_ionisation_energy_eV": 5.31, "bare_electron_affinity_eV": 2.03}, "film": {"formula": "Ta2C", "space_group": "P-3m1", "lattice_lengths_A": [3.103, 3.103, 4.935], "face": "(01-11)", "cells_in_the_ending": 1, "outer_planes_before_relaxing": "TaC, Ta at 0.4 Å, TaC at 2.5 Å, Ta at 2.7 Å", "on_the_relaxed_bare_face": "each element's outermost atom lies at a depth of 0.0 Å for C and 0.1 Å for Ta", "note": "The lattice lengths are the unstrained crystal's, and the bare levels the strained film's.", "bare_work_function_eV": 4.55}, "fit": "6 cells of Ta₂C(01-11) on 3 of KLuS₂(10-14), with [5-4-13] along [3-2-1-1], in 100.8 Å² and 174 atoms; the film is strained by +0.4% and −4.0% in the plane and +1.1% along its normal", "values": {"electron_barrier_eV": 0.82, "hole_barrier_eV": 2.46, "work_of_separation_J_per_m2": 1.05, "shortest_distance_across_A": 2.59, "interface_dipole_eV": 1.7}, "standard_errors": {}, "definitions": {"electron_barrier_eV": "The substrate's conduction edge less the Fermi level.", "hole_barrier_eV": "The Fermi level less the substrate's valence edge.", "work_of_separation_J_per_m2": "The energy to part the interface into two relaxed slabs, with the film still strained.", "shortest_distance_across_A": "The shortest distance between an atom of the substrate and one of the film.", "interface_dipole_eV": "How far joining raises the film's levels against the substrate's, from where a common vacuum level puts them."}, "search": ["the learned potential PET-MAD, with D3's dispersion, relaxed 32 placings, and has a work of separation of 1.24 J/m² for this one", "KLuS₂ ends, before relaxing and in one cell of its face, in KLuS, S at 0.4 Å, KLuS at 3.0 Å", "Ta₂C ends, before relaxing and in one cell of its face, in TaC, Ta at 0.4 Å, TaC at 2.5 Å, Ta at 2.7 Å"], "other_endings": [], "bonding": "shortest distance across 2.59 Å (Ta–S, the film's atom first); contacts within 1.17 times their covalent radii and 0.7 Å of both atoms' shortest: Ta–S 6.9 per nm² at 2.59–2.98 Å, C–Lu 1.0 per nm² at 2.68 Å, C–K 1.0 per nm² at 3.04 Å, Ta–Lu 5.0 per nm² at 3.04–3.56 Å, Ta–K 4.0 per nm² at 3.17–3.78 Å", "structure": {"cell_A": [[3.928, 8.554, 0.0], [-7.856, 8.554, 0.0], [0.0, 0.0, 43.2]], "symbols": "S K Lu S S K Lu S S K Lu S S K Lu S S K Lu S S K Lu S S K Lu S S K Lu S S K Lu S S K Lu S S K Lu S S K Lu S S K Lu S S K Lu S S K Lu S S K Lu S S K Lu S S K Lu S S K Lu S S K Lu S S K Lu S Ta C Ta Ta C Ta Ta C Ta Ta C Ta Ta C Ta Ta C Ta Ta C Ta Ta C Ta Ta C Ta Ta C Ta Ta C Ta Ta C Ta Ta C Ta Ta C Ta Ta C Ta Ta C Ta Ta C Ta Ta C Ta Ta C Ta Ta C Ta Ta C Ta Ta C Ta Ta C Ta Ta C Ta Ta C Ta Ta C Ta Ta C Ta Ta C Ta Ta C Ta Ta C Ta", "substrate_atoms": 84, "positions_from_the_learned_potential_A": [[-1.96, 8.71, 6.66], [-3.92, 6.21, 6.66], [0.0, 10.4, 7.08], [-1.96, 12.28, 7.04], [0.0, 10.51, 9.66], [-5.89, 8.04, 9.72], [-1.96, 12.39, 9.72], [-3.93, 5.65, 9.9], [-1.96, 12.34, 12.43], [-0.0, 9.89, 12.62], [-3.93, 5.62, 12.62], [-5.89, 7.45, 12.82], [-3.93, 5.59, 15.32], [-1.96, 11.7, 15.51], [-5.89, 7.42, 15.51], [-0.0, 9.25, 15.7], [-5.89, 7.39, 18.2], [-3.93, 4.95, 18.39], [-0.0, 9.22, 18.39], [-1.96, 11.05, 18.58], [-0.03, 9.18, 21.09], [-5.9, 6.73, 21.22], [-1.97, 11.03, 21.27], [-3.92, 4.32, 21.37], [-1.94, 11.01, 24.05], [-3.86, 8.43, 24.03], [-3.91, 12.85, 24.31], [-1.85, 14.65, 24.25], [-5.89, 8.71, 6.66], [-3.92, 14.77, 6.66], [-3.93, 10.4, 7.08], [-5.89, 12.28, 7.04], [-3.93, 10.51, 9.66], [1.97, 8.04, 9.72], [-5.89, 12.39, 9.72], [-3.93, 14.2, 9.9], [-5.89, 12.34, 12.43], [-3.93, 9.89, 12.62], [-3.93, 14.17, 12.62], [1.96, 7.45, 12.82], [-3.93, 14.14, 15.32], [-5.89, 11.7, 15.51], [1.96, 7.42, 15.51], [-3.93, 9.25, 15.7], [1.96, 7.39, 18.2], [-3.93, 13.5, 18.39], [-3.93, 9.22, 18.39], [-5.89, 11.05, 18.58], [-3.93, 9.2, 21.1], [1.94, 6.74, 21.3], [-5.88, 11.03, 21.3], [-3.95, 12.85, 21.56], [-5.86, 10.95, 24.21], [-3.94, 17.06, 23.91], [-0.1, 3.96, 24.21], [1.74, 6.15, 24.43], [1.97, 8.71, 6.66], [0.01, 6.21, 6.66], [0.0, 1.85, 7.08], [-1.96, 3.73, 7.04], [0.0, 1.95, 9.66], [-1.96, 8.04, 9.72], [-1.96, 3.83, 9.72], [0.0, 5.65, 9.9], [-1.96, 3.78, 12.43], [-0.0, 1.34, 12.62], [-0.0, 5.62, 12.62], [-1.96, 7.45, 12.82], [-0.0, 5.59, 15.32], [-1.96, 3.14, 15.51], [-1.96, 7.42, 15.51], [-0.0, 0.7, 15.7], [-1.96, 7.39, 18.2], [-0.0, 4.95, 18.39], [-0.0, 0.67, 18.39], [-1.96, 2.5, 18.58], [0.03, 0.63, 21.05], [-1.94, 6.74, 21.26], [-1.97, 2.45, 21.23], [-0.0, 4.3, 21.52], [-2.05, 2.31, 23.84], [-0.09, 8.57, 24.12], [-0.06, 12.82, 24.01], [-1.94, 5.92, 24.94], [-4.0, 6.86, 36.5], [-2.08, 3.16, 36.54], [-0.18, 12.32, 36.23], [-2.0, 3.0, 34.22], [-0.12, 12.2, 34.1], [-3.47, 5.72, 33.91], [0.0, 11.97, 31.91], [-3.34, 5.51, 31.7], [-5.38, 6.17, 31.5], [-3.23, 5.3, 29.48], [-5.26, 5.93, 29.28], [0.55, 10.89, 29.16], [-5.23, 5.8, 26.96], [-3.32, 14.99, 26.96], [-2.66, 4.17, 26.81], [-0.07, 2.58, 36.5], [-6.01, 7.44, 36.54], [-4.11, 16.6, 36.23], [-5.93, 7.28, 34.22], [-4.04, 16.48, 34.1], [0.46, 1.44, 33.91], [-3.92, 16.25, 31.91], [-7.27, 9.78, 31.7], [-1.45, 1.89, 31.5], [-7.15, 9.58, 29.51], [-1.33, 1.68, 29.28], [-3.37, 15.14, 29.19], [-1.27, 1.52, 27.12], [0.64, 10.7, 26.91], [-6.62, 8.45, 26.99], [-5.31, 12.56, 36.5], [-3.39, 8.87, 36.54], [-5.42, 9.47, 36.23], [-3.31, 8.71, 34.22], [-5.35, 9.35, 34.1], [-4.78, 11.42, 33.91], [-5.23, 9.12, 31.91], [-4.65, 11.21, 31.7], [1.17, 3.32, 31.5], [-4.55, 10.98, 29.52], [1.28, 3.09, 29.28], [-4.67, 7.98, 29.16], [-6.46, 11.48, 27.06], [-0.62, 3.56, 26.76], [-3.98, 9.91, 26.93], [-1.38, 8.28, 36.5], [0.54, 4.59, 36.54], [-1.49, 5.2, 36.23], [0.62, 4.43, 34.22], [-1.42, 5.07, 34.1], [-0.85, 7.15, 33.91], [-1.31, 4.85, 31.91], [-0.72, 6.93, 31.7], [-2.76, 7.59, 31.5], [-0.61, 6.7, 29.49], [-2.63, 7.37, 29.3], [-0.74, 3.74, 29.1], [-2.57, 7.25, 27.14], [-4.6, 7.88, 26.88], [0.0, 5.63, 26.72], [-2.69, 13.99, 36.5], [-0.77, 10.29, 36.54], [-2.8, 10.9, 36.23], [-0.69, 10.13, 34.22], [-2.73, 10.78, 34.1], [-2.16, 12.85, 33.91], [-2.62, 10.55, 31.91], [-2.03, 12.64, 31.7], [-4.07, 13.3, 31.5], [-1.9, 12.42, 29.49], [-3.96, 13.06, 29.36], [-2.06, 9.45, 29.17], [-3.87, 12.94, 27.3], [1.99, 4.95, 27.02], [-1.37, 11.28, 26.69], [1.24, 9.71, 36.5], [-4.7, 14.57, 36.54], [1.13, 6.62, 36.23], [-4.62, 14.41, 34.22], [1.19, 6.5, 34.1], [1.77, 8.57, 33.91], [1.31, 6.27, 31.91], [1.89, 8.36, 31.7], [-0.14, 9.02, 31.5], [2.03, 8.15, 29.5], [-0.02, 8.8, 29.33], [1.85, 5.17, 29.18], [0.06, 8.68, 27.26], [-1.97, 9.26, 26.88], [2.54, 6.99, 26.76]], "relaxed_positions_A": [[-1.96, 8.71, 6.66], [-3.92, 6.21, 6.66], [0.0, 10.4, 7.08], [-1.96, 12.28, 7.04], [0.0, 10.51, 9.66], [-5.89, 8.04, 9.72], [-1.96, 12.39, 9.72], [-3.93, 5.65, 9.9], [-1.96, 12.34, 12.43], [0.0, 9.89, 12.62], [-3.93, 5.62, 12.62], [-5.89, 7.45, 12.82], [-3.93, 5.59, 15.32], [-1.96, 11.7, 15.51], [-5.89, 7.42, 15.51], [0.0, 9.25, 15.7], [-5.89, 7.39, 18.2], [-3.93, 4.95, 18.39], [0.0, 9.22, 18.39], [-1.96, 11.05, 18.58], [-0.02, 9.19, 21.07], [-5.91, 6.75, 21.24], [-1.97, 11.05, 21.28], [-3.92, 4.33, 21.4], [-1.92, 11.01, 24.02], [-3.88, 8.51, 24.1], [-3.89, 12.86, 24.33], [-1.86, 14.68, 24.25], [-5.89, 8.71, 6.66], [-3.92, 14.77, 6.66], [-3.93, 10.4, 7.08], [-5.89, 12.28, 7.04], [-3.93, 10.51, 9.66], [1.97, 8.04, 9.72], [-5.89, 12.39, 9.72], [-3.93, 14.2, 9.9], [-5.89, 12.34, 12.43], [-3.93, 9.89, 12.62], [-3.93, 14.17, 12.62], [1.96, 7.45, 12.82], [-3.93, 14.14, 15.32], [-5.89, 11.7, 15.51], [1.96, 7.42, 15.51], [-3.93, 9.25, 15.7], [1.96, 7.39, 18.2], [-3.93, 13.5, 18.39], [-3.93, 9.22, 18.39], [-5.89, 11.05, 18.58], [-3.92, 9.21, 21.09], [1.96, 6.75, 21.33], [-5.88, 11.06, 21.31], [-3.92, 12.86, 21.57], [-5.84, 10.98, 24.02], [-3.95, 17.11, 23.95], [-0.06, 3.95, 24.22], [1.76, 6.1, 24.47], [1.97, 8.71, 6.66], [0.01, 6.21, 6.66], [0.0, 1.85, 7.08], [-1.96, 3.73, 7.04], [0.0, 1.95, 9.66], [-1.96, 8.04, 9.72], [-1.96, 3.83, 9.72], [0.0, 5.65, 9.9], [-1.96, 3.78, 12.43], [0.0, 1.34, 12.62], [0.0, 5.62, 12.62], [-1.96, 7.45, 12.82], [0.0, 5.59, 15.32], [-1.96, 3.14, 15.51], [-1.96, 7.42, 15.51], [0.0, 0.7, 15.7], [-1.96, 7.39, 18.2], [0.0, 4.95, 18.39], [0.0, 0.67, 18.39], [-1.96, 2.5, 18.58], [0.01, 0.66, 21.04], [-1.95, 6.76, 21.29], [-1.97, 2.48, 21.24], [-0.02, 4.31, 21.54], [-2.07, 2.38, 23.84], [-0.05, 8.58, 24.16], [-0.09, 12.84, 24.04], [-1.94, 5.84, 25.07], [-3.99, 6.76, 36.58], [-2.08, 3.06, 36.61], [-0.17, 12.23, 36.31], [-2.0, 2.91, 34.29], [-0.11, 12.1, 34.17], [-3.46, 5.62, 33.98], [0.01, 11.88, 31.98], [-3.34, 5.41, 31.78], [-5.37, 6.07, 31.58], [-3.24, 5.2, 29.56], [-5.26, 5.84, 29.36], [0.55, 10.8, 29.22], [-5.23, 5.7, 27.08], [-3.31, 14.86, 26.98], [-2.63, 4.04, 26.88], [-0.07, 2.48, 36.58], [-6.0, 7.34, 36.61], [-4.1, 16.5, 36.31], [-5.93, 7.18, 34.29], [-4.04, 16.38, 34.17], [0.47, 1.35, 33.98], [-3.92, 16.15, 31.98], [-7.27, 9.69, 31.78], [-1.45, 1.79, 31.58], [-7.15, 9.48, 29.6], [-1.34, 1.59, 29.38], [-3.37, 15.05, 29.25], [-1.27, 1.41, 27.22], [0.64, 10.59, 26.95], [-6.62, 8.34, 27.06], [-5.3, 12.46, 36.58], [-3.38, 8.77, 36.61], [-5.41, 9.37, 36.31], [-3.31, 8.61, 34.29], [-5.35, 9.25, 34.17], [-4.77, 11.33, 33.98], [-5.23, 9.02, 31.98], [-4.65, 11.11, 31.78], [1.17, 3.22, 31.58], [-4.55, 10.89, 29.62], [1.28, 3.01, 29.38], [-4.68, 7.9, 29.24], [-6.48, 11.38, 27.22], [-0.6, 3.44, 26.8], [-3.98, 9.82, 27.05], [-1.38, 8.19, 36.58], [0.54, 4.49, 36.61], [-1.48, 5.1, 36.31], [0.62, 4.33, 34.29], [-1.42, 4.98, 34.17], [-0.84, 7.05, 33.98], [-1.3, 4.75, 31.98], [-0.72, 6.83, 31.78], [-2.76, 7.5, 31.58], [-0.61, 6.62, 29.57], [-2.64, 7.28, 29.38], [-0.75, 3.66, 29.18], [-2.57, 7.15, 27.22], [-4.58, 7.77, 26.96], [0.02, 5.55, 26.83], [-2.68, 13.89, 36.58], [-0.77, 10.19, 36.61], [-2.79, 10.8, 36.31], [-0.69, 10.03, 34.29], [-2.73, 10.68, 34.17], [-2.15, 12.75, 33.98], [-2.61, 10.45, 31.98], [-2.03, 12.54, 31.78], [-4.07, 13.2, 31.58], [-1.9, 12.32, 29.58], [-3.97, 12.98, 29.45], [-2.06, 9.37, 29.23], [-3.87, 12.81, 27.37], [2.02, 4.84, 27.08], [-1.38, 11.21, 26.74], [1.24, 9.61, 36.58], [-4.69, 14.47, 36.61], [1.14, 6.52, 36.31], [-4.62, 14.31, 34.29], [1.2, 6.4, 34.17], [1.78, 8.47, 33.98], [1.32, 6.17, 31.98], [1.9, 8.26, 31.78], [-0.14, 8.92, 31.58], [2.03, 8.05, 29.58], [-0.02, 8.71, 29.43], [1.85, 5.09, 29.25], [0.06, 8.57, 27.33], [-1.96, 9.16, 26.91], [2.55, 6.91, 26.83]], "largest_force_eV_per_A": 0.072}, "run_times": ["structure search with the learned potential PET-MAD and D3 (174 atoms): 192 s on 16 vCPUs (AMD EPYC).", "r²SCAN+rVV10 potentials and edges of a bulk crystal in our DFT code (4 atoms): 3 s on 16 vCPUs (AMD EPYC).", "HSE06 band edges of a bulk crystal in our DFT code (4 atoms): 24 s on 16 vCPUs (AMD EPYC).", "r²SCAN+rVV10 relaxation of a slab in our DFT code, 4 runs (84 to 174 atoms): 577 to 11,740 s each on 16 vCPUs (Intel Xeon).", "r²SCAN+rVV10 single point of a slab in our DFT code (174 atoms): 831 s on 60 vCPUs (Intel Xeon).", "r²SCAN+rVV10 single point of a slab in our DFT code (84 atoms): 339 s on 16 vCPUs (Intel Xeon).", "r²SCAN+rVV10 relaxation of a slab in our DFT code (90 atoms): 133 s on 16 vCPUs (Intel Xeon).", "r²SCAN+rVV10 single point of a slab in our DFT code (90 atoms): 57 s on 16 vCPUs (Intel Xeon)."]}